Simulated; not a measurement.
{"formula": "Cu2MgF8", "space_group": "P2_1/c", "property": "magnetic ground state among collinear orders", "method": {"name": "r²SCAN", "program": "dft", "known_error": "On insulators without a U in our tests, it told rightly whether a magnet has a net moment or is an antiferromagnet in 124 of 135, missed measured ordered moments by 0.4 μB on average, and gave an order to 9 of 22 that really have none. Its competing phases and elements may have used any of our builds. Put on one zero, their energies agreed within 0.13 meV per atom in nine of ten, but about one magnetic run in fifty ended in another state."}, "notes": ["In our tests on oxides and fluorides of Cu or Ag that is beyond divalent, the gap in r²SCAN was typically 45 to 65% narrower than HSE06's, which may itself be too wide."], "caution": "Some of these results are doubtful; see the notes after them.", "structure": {"cell": {"a": 5.276, "b": 4.951, "c": 10.578, "beta": 108.86}, "sites": [["Cu", "4e", 0.3718, 0.2399, 0.3153], ["Mg", "2a", 0, 0, 0], ["F", "4e", 0.0861, 0.1994, 0.1735], ["F", "4e", 0.1711, 0.2234, 0.4199], ["F", "4e", 0.3404, 0.7127, 0.5447], ["F", "4e", 0.4288, 0.7468, 0.288]], "relaxed_in": "r²SCAN", "starting_structure": "a guess, made by putting other elements into another crystal's structure, and relaxing or resizing it with learned potentials"}, "values": {"magnetic_order": "none", "kind_of_order_is_decided_in_this_method": true, "net_moment_μB_per_formula_unit": 0.0}, "ground_state": {"method": "r²SCAN", "program": "dft", "energy_above_hull_meV_per_atom": 103}, "notes_on_the_results": {"notes": ["Learned potentials relaxed some other structures of this formula and put them higher, and DFT didn't calculate them, so one may still be lower.", "No lower state came from starting with parallel or opposed spins."]}}